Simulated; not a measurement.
{"material": "P6₃/mmc Nb₂GaC(0001) on R-3m KSmS₂(0001)", "family": "metals on semiconductors and insulators", "design": {"substrate": "KSmS2", "film": "Nb2GaC", "fit": 1}, "method": "One abrupt interface between two stoichiometric slabs in vacuum, at 0 K, with the film strained to the substrate. Indices are on the axes of each space group's standard setting. Each crystal was relaxed beforehand in r²SCAN+rVV10 in VASP. The learned potential PET-MAD ranked its faces and endings, and with D3 chose the arrangement, and but for magnetic metals and some other magnets set the film's thinning and inner displacements and each slab's far face, which DFT holds as they are. r²SCAN+rVV10 in our DFT code (PAW, 480 eV, dipole correction) relaxed up to 6 Å on each side of the interface, and the same atoms of each slab alone, for up to three pairs of endings. The values are those of the pair with the highest work of separation less the cost of its two cuts, which is the potential's less what the bare slabs gain in DFT. Band edges are those of the unstrained bulk crystals in HSE06, plus any spin–orbit shift from r²SCAN in VASP, lined up by the atoms' potentials in each slab's middle, and followed to the interface along any field there.", "check_against_measurements": {"summary": "The barriers were compared with published measurements on 249 pairs, whatever face was measured and with a pair's two barriers related by its measured gap, and were 0.45 eV off for electrons and 0.53 for holes (root mean square), with the largest misses on wide gaps. Their differences between two substrates under one metal beat predicting none, though for electrons only narrowly without the gaps of over 5 eV, but those between two metals on one substrate didn't: they were 0.44 eV off against 0.38, though 70% of those measured at 0.2 eV or more had the right sign. The works were compared with those of 62 pairs, mostly from liquid drops on ceramics or glass and then raised by 28% (the median by which the solid metals' calculated surface energies exceed their liquids' measured surface tensions), and were 0.76 J/m² too high on average, most of all on nitrides, SiC and diamond, and their differences were worse than predicting none (1.04 against 0.54 J/m²). The dipole is unchecked. Where two metals' barriers were calculated to differ by 0.65 eV or more, the measured difference was typically a third of that, so a ranking of metals is the calculation's, and may not hold in real contacts. The 25 electron barriers that were calculated at 0.6 eV or less, with 1.5 eV or more for holes, were 0.5 eV too low on average. About a fifth of the library was added after this comparison: most of its magnets, ordered alloys and semimetals, every crystal of over 24 atoms, and those with Pr, Nd or a noble gas. Eleven electron barriers with those metals, seven of them Cr's, were then 0.77 eV off, or 0.43 without Cr on BN, which was 2.2 eV too low. Three more were stopped unfinished.", "properties": {"electron barrier": {"bar": "missed, with an error in a change of substrate of 0.63 eV, against a bar of 0.40 and 1.31 for predicting no change", "least_change_taken_as_resolved": "0.65 eV"}, "hole barrier": {"bar": "missed, with an error in a change of substrate of 0.80 eV, against a bar of 0.40 and 1.71 for predicting no change", "least_change_taken_as_resolved": "0.8 eV"}}, "failed": {"a barrier's change between two metals on one substrate": "an error of 0.44 eV, against a bar of 0.40 and 0.38 for predicting no change", "work of separation": "an error in a change of 1.04 J/m², against a bar of 0.45 and 0.54 for predicting no change"}}, "known_limit": "Against measurements of liquid metals on crystals with a gap, this method's works of separation did worse than predicting no change. They are those of ideal, clean faces, and can be many times the measured ones, above all on diamond, SiC and nitrides. Where our DFT code holds a lanthanide's 4f shell in the core, it uses pslibrary's PAW files with an added f projector. That projector was set by agreement with VASP, so a repeat in VASP isn't wholly independent.", "warnings": ["The 4f electrons of Sm are held in the core, as for a trivalent atom, by pslibrary's PAW files with an added f projector that was set by agreement with VASP.", "Nothing tests how far the two crystals would react in time, or whether this interface could be grown. Other faces, endings or oxygen contents can give very different values."], "caution": "Some of these results are doubtful; see the notes after them.", "substrate": {"formula": "KSmS2", "space_group": "R-3m", "lattice_lengths_A": [4.114, 4.114, 21.859], "face": "(0001)", "cells_in_the_ending": 2, "outer_planes_before_relaxing": "K, S₂ at 2.1 Å", "on_the_relaxed_bare_face": "each element's outermost atom lies at a depth of 0.0 Å for K, 1.8 Å for S and 3.3 Å for Sm", "hse06_gap_eV": 3.09, "r2scan_rvv10_gap_without_spin_orbit_coupling_eV": 2.55, "spin_orbit_coupling_included": true, "bare_ionisation_energy_eV": 2.59, "bare_electron_affinity_eV": -0.5}, "film": {"formula": "Nb2GaC", "space_group": "P6_3/mmc", "lattice_lengths_A": [3.126, 3.126, 13.54], "face": "(0001)", "cells_in_the_ending": 1, "outer_planes_before_relaxing": "Nb, C at 1.2 Å, Nb at 2.5 Å", "on_the_relaxed_bare_face": "each element's outermost atom lies at a depth of 0.0 Å for Nb, 1.2 Å for C and 4.6 Å for Ga", "note": "The lattice lengths are the unstrained crystal's, and the bare levels the strained film's.", "bare_work_function_eV": 4.79}, "fit": "7 cells of Nb₂GaC(0001) on 4 of KSmS₂(0001), with [41-50] along [2-1-10], in 58.6 Å² and 104 atoms; the film is strained by −0.5% and −0.5% in the plane and +0.5% along its normal", "values": {"electron_barrier_eV": 2.81, "hole_barrier_eV": 0.28, "work_of_separation_J_per_m2": 0.3, "shortest_distance_across_A": 3.6, "interface_dipole_eV": 2.48}, "standard_errors": {"electron_barrier_eV": 0.2, "hole_barrier_eV": 0.2, "interface_dipole_eV": 0.2}, "definitions": {"electron_barrier_eV": "The substrate's conduction edge less the Fermi level.", "hole_barrier_eV": "The Fermi level less the substrate's valence edge.", "work_of_separation_J_per_m2": "The energy to part the interface into two relaxed slabs, with the film still strained.", "shortest_distance_across_A": "The shortest distance between an atom of the substrate and one of the film.", "interface_dipole_eV": "How far joining raises the film's levels against the substrate's, from where a common vacuum level puts them.", "standard_errors": "Rough allowances for tied endings, a field in a slab, charge in r²SCAN's bands or a semimetal's gap on the k-mesh. They aren't statistical, and leave out the method's own error."}, "search": ["the learned potential PET-MAD, with D3's dispersion, relaxed 32 placings of 2 pairs of endings, and has a work of separation of 0.43 J/m² for this one", "KSmS₂(0001) is made neutral by a partly filled outer plane, and ends, before relaxing and in 2 cells of its face, in K, S₂ at 2.1 Å", "Nb₂GaC ends, before relaxing and in one cell of its face, in Nb, C at 1.2 Å, Nb at 2.5 Å", "the potential has no spin, and was given Y in place of Sm"], "other_endings": ["in the same DFT with Nb₂GaC ending in Ga, Nb at 2.2 Å, which ranks 0.03 J/m² behind: electron barrier 2.80 eV, hole barrier 0.29 eV, dipole +2.08 eV and work of separation 0.26 J/m², with a bare work function of 4.37 eV for Nb₂GaC and Ga–K nearest across (its joined cell's furthest atom, of Ga, moved 0.28 Å; less sure, for charge in r²SCAN's own bands)"], "bonding": "shortest distance across 3.60 Å (Nb–K, the film's atom first); contacts within 1.17 times their covalent radii and 0.7 Å of both atoms' shortest: Nb–K 5.1 per nm² at 3.60–4.12 Å", "structure": {"cell_A": [[4.114, 7.126, 0.0], [-8.229, 0.0, 0.0], [0.0, 0.0, 50.4]], "symbols": "K S S Sm Sm S S K K S S Sm Sm S S K K S S Sm Sm S S K K S S Sm Sm S S K K S S Sm Sm S S K K S S Sm Sm S S K Ga Nb C Nb Ga Nb C Nb Ga Nb C Nb Ga Nb C Nb Ga Nb C Nb Ga Nb C Nb Ga Nb C Nb Ga Nb C Nb Ga Nb C Nb Ga Nb C Nb Ga Nb C Nb Ga Nb C Nb Ga Nb C Nb Ga Nb C Nb", "substrate_atoms": 48, "positions_from_the_learned_potential_A": [[-2.06, 3.6, 7.57], [-4.12, 2.4, 9.38], [-2.06, 5.92, 9.43], [-2.06, 1.16, 10.82], [-4.12, 4.77, 10.89], [-4.12, 0.02, 12.31], [-2.06, 3.54, 12.31], [-4.11, 2.38, 14.43], [-2.06, 5.94, 14.43], [-2.06, 1.19, 16.55], [-4.11, 4.75, 16.55], [-4.11, 0.0, 18.07], [-2.06, 3.56, 18.07], [-2.06, 5.94, 19.59], [-0.0, 2.38, 19.59], [-2.06, 1.19, 21.71], [-4.11, 4.75, 21.71], [-0.01, 7.12, 23.78], [-2.06, 3.59, 23.79], [-2.06, 5.98, 25.3], [-4.12, 2.35, 25.25], [-0.01, 4.77, 26.7], [-2.06, 1.18, 26.67], [-2.06, 3.52, 28.48], [2.06, 3.6, 7.57], [-0.0, 2.4, 9.38], [2.06, 5.92, 9.43], [-6.17, 1.16, 10.82], [-0.0, 4.77, 10.89], [-0.0, 0.02, 12.31], [-6.17, 3.54, 12.31], [0.0, 2.38, 14.43], [2.06, 5.94, 14.43], [-6.17, 1.19, 16.55], [0.0, 4.75, 16.55], [0.0, 0.0, 18.07], [2.06, 3.56, 18.07], [2.06, 5.94, 19.59], [-4.11, 2.38, 19.59], [-6.17, 1.19, 21.71], [0.0, 4.75, 21.71], [-4.11, 7.13, 23.78], [2.05, 3.58, 23.78], [2.05, 5.97, 25.29], [-0.0, 2.36, 25.25], [-4.11, 4.75, 26.68], [-6.18, 1.22, 26.69], [2.07, 3.63, 28.53], [2.95, 5.4, 42.83], [1.77, 4.03, 40.72], [1.18, 5.73, 39.49], [2.95, 5.39, 38.25], [1.77, 4.04, 36.08], [2.94, 5.4, 33.92], [1.18, 5.72, 32.66], [1.77, 4.03, 31.5], [-5.87, 2.34, 42.83], [-7.05, 0.98, 40.72], [0.59, 2.68, 39.49], [-5.87, 2.34, 38.25], [-7.04, 0.98, 36.08], [-5.88, 2.33, 33.92], [0.59, 2.68, 32.67], [-7.05, 0.97, 31.45], [-2.93, 3.36, 42.83], [-4.11, 2.0, 40.72], [-4.7, 3.69, 39.49], [-2.93, 3.36, 38.25], [-4.11, 2.0, 36.08], [-2.94, 3.36, 33.93], [-4.7, 3.69, 32.68], [-4.11, 2.0, 31.49], [-2.34, 6.42, 42.83], [-3.52, 5.05, 40.72], [-4.11, 6.75, 39.49], [-2.34, 6.41, 38.25], [-3.52, 5.06, 36.08], [-2.34, 6.42, 33.9], [-4.11, 6.74, 32.66], [-3.53, 5.05, 31.48], [-3.52, 0.31, 42.83], [-0.58, 6.07, 40.72], [-5.28, 0.64, 39.49], [-3.52, 0.3, 38.25], [-0.58, 6.07, 36.08], [-3.51, 0.29, 33.89], [-5.28, 0.64, 32.65], [-0.59, 6.05, 31.44], [-0.58, 1.33, 42.83], [2.36, 7.09, 40.72], [-2.34, 1.66, 39.49], [-0.58, 1.32, 38.25], [2.36, 7.09, 36.08], [-0.58, 1.31, 33.91], [-2.35, 1.67, 32.67], [2.36, 7.1, 31.42], [0.01, 4.38, 42.83], [-1.17, 3.02, 40.72], [-1.76, 4.71, 39.49], [0.01, 4.37, 38.25], [-1.17, 3.02, 36.08], [0.0, 4.38, 33.93], [-1.76, 4.71, 32.67], [-1.16, 3.01, 31.5]], "relaxed_positions_A": [[-2.06, 3.6, 7.57], [-4.12, 2.4, 9.38], [-2.06, 5.92, 9.43], [-2.06, 1.16, 10.82], [-4.12, 4.77, 10.89], [-4.12, 0.02, 12.31], [-2.06, 3.54, 12.31], [-4.11, 2.38, 14.43], [-2.06, 5.94, 14.43], [-2.06, 1.19, 16.55], [-4.11, 4.75, 16.55], [-4.11, 0.0, 18.07], [-2.06, 3.56, 18.07], [-2.06, 5.94, 19.59], [0.0, 2.38, 19.59], [-2.06, 1.19, 21.71], [-4.11, 4.75, 21.71], [0.0, 7.11, 23.81], [-2.06, 3.58, 23.81], [-2.05, 5.96, 25.37], [-4.11, 2.36, 25.31], [0.0, 4.74, 26.83], [-2.05, 1.21, 26.8], [-2.05, 3.55, 28.73], [2.06, 3.6, 7.57], [-0.0, 2.4, 9.38], [2.06, 5.92, 9.43], [-6.17, 1.16, 10.82], [-0.0, 4.77, 10.89], [-0.0, 0.02, 12.31], [-6.17, 3.54, 12.31], [0.0, 2.38, 14.43], [2.06, 5.94, 14.43], [-6.17, 1.19, 16.55], [0.0, 4.75, 16.55], [0.0, 0.0, 18.07], [2.06, 3.56, 18.07], [2.06, 5.94, 19.59], [-4.11, 2.38, 19.59], [-6.17, 1.19, 21.71], [0.0, 4.75, 21.71], [-4.11, 7.11, 23.81], [2.06, 3.58, 23.8], [2.06, 5.96, 25.37], [0.0, 2.36, 25.31], [-4.11, 4.74, 26.83], [-6.17, 1.22, 26.8], [2.06, 3.56, 28.74], [2.93, 5.38, 43.61], [1.75, 4.01, 41.5], [1.17, 5.71, 40.27], [2.93, 5.37, 39.03], [1.76, 4.02, 36.86], [2.95, 5.39, 34.68], [1.17, 5.72, 33.43], [1.75, 4.01, 32.3], [-5.88, 2.32, 43.61], [-7.06, 0.96, 41.5], [0.58, 2.65, 40.27], [-5.89, 2.32, 39.03], [-7.06, 0.96, 36.86], [-5.87, 2.32, 34.68], [0.59, 2.65, 33.45], [-7.07, 0.97, 32.26], [-2.94, 3.34, 43.61], [-4.12, 1.98, 41.5], [-4.71, 3.67, 40.27], [-2.95, 3.33, 39.03], [-4.12, 1.98, 36.86], [-2.94, 3.35, 34.68], [-4.71, 3.68, 33.44], [-4.13, 1.99, 32.27], [-2.36, 6.39, 43.61], [-3.54, 5.03, 41.5], [-4.12, 6.73, 40.27], [-2.36, 6.39, 39.03], [-3.53, 5.04, 36.86], [-2.35, 6.41, 34.67], [-4.12, 6.74, 33.42], [-3.55, 5.01, 32.27], [-3.53, 0.29, 43.61], [-0.6, 6.05, 41.5], [-5.3, 0.62, 40.27], [-3.54, 0.28, 39.03], [-0.59, 6.05, 36.86], [-3.52, 0.29, 34.67], [-5.3, 0.62, 33.42], [-0.61, 6.03, 32.26], [-0.59, 1.3, 43.61], [2.34, 7.07, 41.5], [-2.36, 1.64, 40.27], [-0.6, 1.3, 39.03], [2.34, 7.07, 36.86], [-0.58, 1.31, 34.68], [-2.36, 1.64, 33.43], [2.33, 7.06, 32.26], [-0.0, 4.36, 43.61], [-1.18, 3.0, 41.5], [-1.77, 4.69, 40.27], [-0.01, 4.35, 39.03], [-1.18, 3.0, 36.86], [0.01, 4.37, 34.69], [-1.77, 4.7, 33.44], [-1.18, 3.0, 32.3]], "largest_force_eV_per_A": 0.059}, "notes_on_the_results": {"warnings": ["KSmS₂'s bare levels, and so the dipole, are those of its partly filled plane, and may be far from a real surface's. So may the line-up, where the crystals hardly bond.", "The Fermi level has reached r²SCAN's own valence band, whose carriers hold it back, so the barriers are less sure. The edges are read just behind the relaxed atoms."]}, "run_times": ["structure search with the learned potential PET-MAD and D3 (104 atoms): 115 s on 16 vCPUs (AMD EPYC).", "r²SCAN+rVV10 potentials and edges of a bulk crystal in our DFT code (4 atoms): 5 s on 16 vCPUs (AMD EPYC).", "HSE06 band edges of a bulk crystal in our DFT code (4 atoms): 26 s on 16 vCPUs (Intel Xeon).", "r²SCAN+rVV10 relaxation of a slab in our DFT code, 6 runs (48 to 104 atoms): 34 to 1,643 s each on 16 vCPUs (Intel Xeon).", "r²SCAN+rVV10 single point of a slab in our DFT code, 2 runs (104 atoms): 381 to 384 s each on 60 vCPUs (AMD EPYC).", "r²SCAN+rVV10 single point of a slab in our DFT code, 3 runs (48 to 56 atoms): 70 to 162 s each on 16 vCPUs (Intel Xeon)."]}